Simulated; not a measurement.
{"material": "Fm-3m CoSi₂(110) on Fm-3m K₂Se(111)", "family": "metals on semiconductors and insulators", "design": {"substrate": "K2Se", "film": "CoSi2", "fit": 1}, "method": "One abrupt interface between two stoichiometric slabs in vacuum, at 0 K, with the film strained to the substrate. Indices are on the axes of each space group's standard setting. Each crystal was relaxed beforehand in r²SCAN+rVV10 in VASP. The learned potential PET-MAD ranked its faces and endings, and with D3 chose the arrangement, and but for magnetic metals and some other magnets set the film's thinning and inner displacements and each slab's far face, which DFT holds as they are. r²SCAN+rVV10 in our DFT code (PAW, 480 eV, dipole correction) relaxed up to 6 Å on each side of the interface, and the same atoms of each slab alone, for up to three pairs of endings. The values are those of the pair with the highest work of separation less the cost of its two cuts, which is the potential's less what the bare slabs gain in DFT. Band edges are those of the unstrained bulk crystals in HSE06, plus any spin–orbit shift from r²SCAN in VASP, lined up by the atoms' potentials in each slab's middle, and followed to the interface along any field there.", "check_against_measurements": {"summary": "The barriers were compared with published measurements on 249 pairs, whatever face was measured and with a pair's two barriers related by its measured gap, and were 0.45 eV off for electrons and 0.53 for holes (root mean square), with the largest misses on wide gaps. Their differences between two substrates under one metal beat predicting none, though for electrons only narrowly without the gaps of over 5 eV, but those between two metals on one substrate didn't: they were 0.44 eV off against 0.38, though 70% of those measured at 0.2 eV or more had the right sign. The works were compared with those of 62 pairs, mostly from liquid drops on ceramics or glass and then raised by 28% (the median by which the solid metals' calculated surface energies exceed their liquids' measured surface tensions), and were 0.76 J/m² too high on average, most of all on nitrides, SiC and diamond, and their differences were worse than predicting none (1.04 against 0.54 J/m²). The dipole is unchecked. Where two metals' barriers were calculated to differ by 0.65 eV or more, the measured difference was typically a third of that, so a ranking of metals is the calculation's, and may not hold in real contacts. The 25 electron barriers that were calculated at 0.6 eV or less, with 1.5 eV or more for holes, were 0.5 eV too low on average. About a fifth of the library was added after this comparison: most of its magnets, ordered alloys and semimetals, every crystal of over 24 atoms, and those with Pr, Nd or a noble gas. Eleven electron barriers with those metals, seven of them Cr's, were then 0.77 eV off, or 0.43 without Cr on BN, which was 2.2 eV too low. Three more were stopped unfinished.", "properties": {"electron barrier": {"bar": "missed, with an error in a change of substrate of 0.63 eV, against a bar of 0.40 and 1.31 for predicting no change", "least_change_taken_as_resolved": "0.65 eV"}, "hole barrier": {"bar": "missed, with an error in a change of substrate of 0.80 eV, against a bar of 0.40 and 1.71 for predicting no change", "least_change_taken_as_resolved": "0.8 eV"}}, "failed": {"a barrier's change between two metals on one substrate": "an error of 0.44 eV, against a bar of 0.40 and 0.38 for predicting no change", "work of separation": "an error in a change of 1.04 J/m², against a bar of 0.45 and 0.54 for predicting no change"}}, "known_limit": "Against measurements of liquid metals on crystals with a gap, this method's works of separation did worse than predicting no change. They are those of ideal, clean faces, and can be many times the measured ones, above all on diamond, SiC and nitrides. Our DFT code often warns that a k-mesh, which is shifted off Γ, lacks the crystal's symmetry. For 107 bulk crystals with that warning, the HSE06 gaps were within 0.1 eV of VASP's. Its effect on the slabs is untested.", "warnings": ["Nothing tests how far the two crystals would react in time, or whether this interface could be grown. Other faces, endings or oxygen contents can give very different values."], "substrate": {"formula": "K2Se", "space_group": "Fm-3m", "lattice_lengths_A": [7.636, 7.636, 7.636], "face": "(111)", "cells_in_the_ending": 1, "outer_planes_before_relaxing": "K, Se at 1.1 Å, K at 2.2 Å", "on_the_relaxed_bare_face": "each element's outermost atom lies at a depth of 0.0 Å for K and 1.1 Å for Se", "hse06_gap_eV": 2.96, "r2scan_rvv10_gap_without_spin_orbit_coupling_eV": 2.48, "spin_orbit_coupling_included": true, "bare_ionisation_energy_eV": 3.82, "bare_electron_affinity_eV": 0.86}, "film": {"formula": "CoSi2", "space_group": "Fm-3m", "lattice_lengths_A": [5.308, 5.308, 5.308], "face": "(110)", "cells_in_the_ending": 1, "outer_planes_before_relaxing": "CoSi₂, CoSi₂ at 1.9 Å", "on_the_relaxed_bare_face": "each element's outermost atom lies at a depth of 0.0 Å for Co and 0.1 Å for Si", "note": "The lattice lengths are the unstrained crystal's, and the bare levels the strained film's.", "bare_work_function_eV": 5.01}, "fit": "5 cells of CoSi₂(110) on 4 of K₂Se(111), with [001] along [10-1], in 101.0 Å² and 165 atoms; the film is strained by +1.7% and −0.3% in the plane and −0.7% along its normal", "values": {"electron_barrier_eV": 2.26, "hole_barrier_eV": 0.7, "work_of_separation_J_per_m2": 0.36, "shortest_distance_across_A": 3.16, "interface_dipole_eV": 1.9}, "standard_errors": {}, "definitions": {"electron_barrier_eV": "The substrate's conduction edge less the Fermi level.", "hole_barrier_eV": "The Fermi level less the substrate's valence edge.", "work_of_separation_J_per_m2": "The energy to part the interface into two relaxed slabs, with the film still strained.", "shortest_distance_across_A": "The shortest distance between an atom of the substrate and one of the film.", "interface_dipole_eV": "How far joining raises the film's levels against the substrate's, from where a common vacuum level puts them."}, "search": ["the learned potential PET-MAD, with D3's dispersion, relaxed 32 placings, and has a work of separation of 0.46 J/m² for this one", "K₂Se ends, before relaxing and in one cell of its face, in K, Se at 1.1 Å, K at 2.2 Å", "CoSi₂ ends, before relaxing and in one cell of its face, in CoSi₂, CoSi₂ at 1.9 Å"], "other_endings": [], "bonding": "shortest distance across 3.16 Å (Co–K, the film's atom first); contacts within 1.17 times their covalent radii and 0.7 Å of both atoms' shortest: Co–K 3.0 per nm² at 3.16–3.83 Å, Si–K 7.9 per nm² at 3.36–3.67 Å", "structure": {"cell_A": [[5.4, 0.0, 0.0], [0.0, 18.705, 0.0], [0.0, 0.0, 48.0]], "symbols": "K Se K K Se K K Se K K Se K K Se K K Se K K Se K K Se K K Se K K Se K K Se K K Se K K Se K K Se K K Se K K Se K K Se K K Se K K Se K K Se K Co Si Si Co Si Si Co Si Si Co Si Si Co Si Si Co Si Si Co Si Si Co Si Si Co Si Si Co Si Si Co Si Si Co Si Si Co Si Si Co Si Si Co Si Si Co Si Si Co Si Si Co Si Si Co Si Si Co Si Si Co Si Si Co Si Si Co Si Si Co Si Si Co Si Si Co Si Si Co Si Si Co Si Si Co Si Si Co Si Si Co Si Si Co Si Si Co Si Si Co Si Si Co Si Si", "substrate_atoms": 60, "positions_from_the_learned_potential_A": [[2.7, 1.56, 7.07], [0.0, 3.12, 8.15], [0.01, 0.01, 9.28], [0.0, 3.12, 11.46], [5.4, 0.0, 12.57], [2.7, 1.56, 13.67], [5.4, 0.0, 15.87], [2.7, 1.56, 16.98], [0.0, 3.12, 18.08], [2.7, 1.56, 20.28], [0.0, 3.12, 21.38], [0.01, 0.02, 22.52], [0.05, 3.19, 24.76], [0.04, 0.05, 25.73], [2.76, 1.64, 26.82], [5.4, 6.24, 7.07], [2.7, 7.8, 8.15], [2.71, 4.68, 9.28], [2.7, 7.79, 11.46], [2.7, 4.68, 12.57], [5.4, 6.23, 13.67], [2.7, 4.68, 15.87], [0.0, 6.23, 16.98], [2.7, 7.79, 18.08], [0.0, 6.23, 20.28], [2.7, 7.79, 21.38], [2.71, 4.68, 22.51], [2.72, 7.77, 24.71], [2.73, 4.73, 25.72], [0.05, 6.24, 27.03], [2.7, 10.92, 7.07], [0.0, 12.47, 8.15], [0.01, 9.36, 9.28], [0.0, 12.47, 11.46], [5.4, 9.35, 12.57], [2.7, 10.91, 13.67], [5.4, 9.35, 15.87], [2.7, 10.91, 16.98], [0.0, 12.47, 18.08], [2.7, 10.91, 20.28], [0.0, 12.47, 21.38], [0.01, 9.35, 22.49], [0.01, 12.43, 24.85], [5.4, 9.31, 25.67], [2.68, 10.78, 26.85], [5.4, 15.59, 7.07], [2.7, 17.15, 8.15], [2.71, 14.04, 9.28], [2.7, 17.15, 11.46], [2.7, 14.03, 12.57], [5.4, 15.59, 13.67], [2.7, 14.03, 15.87], [0.0, 15.59, 16.98], [2.7, 17.15, 18.08], [0.0, 15.59, 20.28], [2.7, 17.15, 21.38], [2.69, 14.01, 22.58], [2.74, 17.18, 24.79], [2.72, 13.99, 25.89], [0.03, 15.67, 26.85], [2.78, 13.57, 40.93], [4.05, 15.45, 40.86], [1.51, 15.44, 40.87], [0.08, 15.44, 39.11], [1.44, 13.57, 39.1], [4.13, 13.57, 39.11], [2.78, 13.57, 37.25], [4.13, 15.44, 37.23], [1.44, 15.44, 37.23], [0.08, 15.44, 35.39], [1.43, 13.57, 35.39], [4.14, 13.57, 35.39], [2.78, 13.56, 33.51], [4.11, 15.44, 33.57], [1.46, 15.44, 33.57], [0.08, 15.41, 31.75], [1.47, 13.58, 31.64], [4.1, 13.58, 31.64], [2.78, 13.59, 29.74], [4.15, 15.45, 29.9], [1.41, 15.45, 29.9], [2.78, 17.31, 40.93], [4.05, 0.48, 40.86], [1.51, 0.48, 40.87], [0.08, 0.48, 39.11], [1.44, 17.31, 39.1], [4.13, 17.31, 39.11], [2.78, 17.31, 37.25], [4.13, 0.48, 37.23], [1.44, 0.48, 37.23], [0.08, 0.48, 35.39], [1.43, 17.32, 35.39], [4.14, 17.31, 35.39], [2.78, 17.32, 33.53], [4.13, 0.48, 33.54], [1.44, 0.48, 33.54], [0.08, 0.46, 31.66], [1.43, 17.29, 31.68], [4.13, 17.29, 31.68], [2.78, 17.28, 29.85], [4.05, 0.45, 29.91], [1.51, 0.45, 29.91], [2.78, 2.35, 40.93], [4.05, 4.22, 40.86], [1.51, 4.22, 40.87], [0.08, 4.22, 39.11], [1.44, 2.35, 39.1], [4.13, 2.35, 39.11], [2.78, 2.35, 37.25], [4.13, 4.22, 37.23], [1.44, 4.22, 37.23], [0.08, 4.22, 35.39], [1.43, 2.35, 35.39], [4.14, 2.35, 35.39], [2.78, 2.35, 33.53], [4.13, 4.22, 33.55], [1.44, 4.22, 33.55], [0.08, 4.23, 31.7], [1.42, 2.35, 31.69], [4.15, 2.35, 31.69], [2.78, 2.33, 29.9], [4.08, 4.2, 29.89], [1.48, 4.2, 29.89], [2.78, 6.09, 40.93], [4.05, 7.96, 40.86], [1.51, 7.96, 40.87], [0.08, 7.96, 39.11], [1.44, 6.09, 39.1], [4.13, 6.09, 39.11], [2.78, 6.09, 37.25], [4.13, 7.96, 37.23], [1.44, 7.96, 37.23], [0.08, 7.96, 35.39], [1.43, 6.09, 35.39], [4.14, 6.09, 35.39], [2.78, 6.09, 33.52], [4.13, 7.96, 33.54], [1.44, 7.96, 33.54], [0.08, 7.96, 31.67], [1.45, 6.09, 31.65], [4.12, 6.09, 31.65], [2.78, 6.09, 29.81], [4.06, 7.99, 29.89], [1.5, 7.99, 29.89], [2.78, 9.83, 40.93], [4.05, 11.7, 40.86], [1.51, 11.7, 40.87], [0.08, 11.7, 39.11], [1.44, 9.83, 39.1], [4.13, 9.83, 39.11], [2.78, 9.83, 37.25], [4.13, 11.7, 37.23], [1.44, 11.7, 37.23], [0.08, 11.7, 35.39], [1.43, 9.83, 35.39], [4.14, 9.83, 35.39], [2.78, 9.83, 33.53], [4.13, 11.7, 33.55], [1.44, 11.7, 33.55], [0.08, 11.74, 31.7], [1.42, 9.84, 31.69], [4.15, 9.85, 31.69], [2.78, 9.86, 29.9], [4.11, 11.71, 29.88], [1.46, 11.71, 29.9]], "relaxed_positions_A": [[2.7, 1.56, 7.07], [0.0, 3.12, 8.15], [0.01, 0.01, 9.28], [0.0, 3.12, 11.46], [5.4, 0.0, 12.57], [2.7, 1.56, 13.67], [5.4, 0.0, 15.87], [2.7, 1.56, 16.98], [0.0, 3.12, 18.08], [2.7, 1.56, 20.28], [0.0, 3.12, 21.38], [0.0, 0.02, 22.46], [0.03, 3.19, 24.72], [0.03, 0.04, 25.73], [2.73, 1.61, 26.77], [5.4, 6.24, 7.07], [2.7, 7.8, 8.15], [2.71, 4.68, 9.28], [2.7, 7.79, 11.46], [2.7, 4.68, 12.57], [5.4, 6.23, 13.67], [2.7, 4.68, 15.87], [0.0, 6.23, 16.98], [2.7, 7.79, 18.08], [0.0, 6.23, 20.28], [2.7, 7.79, 21.38], [2.7, 4.69, 22.48], [2.72, 7.76, 24.68], [2.73, 4.73, 25.82], [0.04, 6.25, 26.99], [2.7, 10.92, 7.07], [0.0, 12.47, 8.15], [0.01, 9.36, 9.28], [0.0, 12.47, 11.46], [5.4, 9.35, 12.57], [2.7, 10.91, 13.67], [5.4, 9.35, 15.87], [2.7, 10.91, 16.98], [0.0, 12.47, 18.08], [2.7, 10.91, 20.28], [0.0, 12.47, 21.38], [0.0, 9.34, 22.45], [0.03, 12.44, 24.78], [5.42, 9.3, 25.69], [2.73, 10.77, 26.77], [5.4, 15.59, 7.07], [2.7, 17.15, 8.15], [2.71, 14.04, 9.28], [2.7, 17.15, 11.46], [2.7, 14.03, 12.57], [5.4, 15.59, 13.67], [2.7, 14.03, 15.87], [0.0, 15.59, 16.98], [2.7, 17.15, 18.08], [0.0, 15.59, 20.28], [2.7, 17.15, 21.38], [2.7, 14.01, 22.54], [2.73, 17.15, 24.73], [2.73, 13.98, 25.96], [0.03, 15.65, 26.82], [2.77, 13.57, 40.94], [4.04, 15.45, 40.87], [1.5, 15.44, 40.87], [0.07, 15.44, 39.11], [1.43, 13.57, 39.11], [4.12, 13.57, 39.11], [2.78, 13.57, 37.26], [4.12, 15.44, 37.23], [1.43, 15.44, 37.24], [0.08, 15.44, 35.39], [1.42, 13.57, 35.39], [4.13, 13.57, 35.39], [2.78, 13.57, 33.52], [4.11, 15.44, 33.55], [1.44, 15.44, 33.55], [0.08, 15.43, 31.71], [1.46, 13.58, 31.63], [4.09, 13.58, 31.63], [2.77, 13.59, 29.68], [4.13, 15.45, 29.9], [1.42, 15.45, 29.9], [2.77, 17.31, 40.94], [4.04, 0.48, 40.87], [1.5, 0.48, 40.87], [0.07, 0.48, 39.11], [1.43, 17.31, 39.11], [4.12, 17.31, 39.11], [2.78, 17.31, 37.26], [4.12, 0.48, 37.23], [1.43, 0.48, 37.24], [0.08, 0.48, 35.39], [1.42, 17.32, 35.39], [4.13, 17.31, 35.39], [2.78, 17.32, 33.53], [4.12, 0.48, 33.53], [1.43, 0.48, 33.53], [0.08, 0.47, 31.65], [1.43, 17.3, 31.67], [4.12, 17.3, 31.67], [2.77, 17.28, 29.8], [4.07, 0.47, 29.9], [1.48, 0.47, 29.9], [2.77, 2.35, 40.94], [4.04, 4.22, 40.87], [1.5, 4.22, 40.87], [0.07, 4.22, 39.11], [1.43, 2.35, 39.11], [4.12, 2.35, 39.11], [2.78, 2.35, 37.26], [4.12, 4.22, 37.23], [1.43, 4.22, 37.24], [0.08, 4.22, 35.39], [1.42, 2.35, 35.39], [4.13, 2.35, 35.39], [2.78, 2.35, 33.53], [4.12, 4.22, 33.54], [1.44, 4.22, 33.54], [0.08, 4.23, 31.69], [1.42, 2.35, 31.68], [4.13, 2.35, 31.68], [2.78, 2.35, 29.84], [4.11, 4.2, 29.87], [1.44, 4.2, 29.87], [2.77, 6.09, 40.94], [4.04, 7.96, 40.87], [1.5, 7.96, 40.87], [0.07, 7.96, 39.11], [1.43, 6.09, 39.11], [4.12, 6.09, 39.11], [2.78, 6.09, 37.26], [4.12, 7.96, 37.23], [1.43, 7.96, 37.24], [0.08, 7.96, 35.39], [1.42, 6.09, 35.39], [4.13, 6.09, 35.39], [2.78, 6.1, 33.52], [4.12, 7.96, 33.53], [1.43, 7.96, 33.53], [0.08, 7.96, 31.65], [1.45, 6.09, 31.63], [4.11, 6.09, 31.63], [2.77, 6.08, 29.73], [4.07, 7.98, 29.88], [1.48, 7.98, 29.88], [2.77, 9.83, 40.94], [4.04, 11.71, 40.87], [1.5, 11.7, 40.87], [0.07, 11.7, 39.11], [1.43, 9.83, 39.11], [4.12, 9.83, 39.11], [2.78, 9.83, 37.26], [4.12, 11.7, 37.23], [1.43, 11.7, 37.24], [0.08, 11.7, 35.39], [1.42, 9.83, 35.39], [4.13, 9.83, 35.39], [2.78, 9.83, 33.53], [4.12, 11.7, 33.54], [1.43, 11.71, 33.54], [0.07, 11.73, 31.68], [1.42, 9.84, 31.68], [4.13, 9.84, 31.68], [2.77, 9.86, 29.84], [4.12, 11.71, 29.88], [1.43, 11.72, 29.88]], "largest_force_eV_per_A": 0.022}, "run_times": ["structure search with the learned potential PET-MAD and D3 (165 atoms): 248 s on 16 vCPUs (Intel Xeon).", "r²SCAN+rVV10 potentials and edges of a bulk crystal in our DFT code (3 atoms): 5 s on 16 vCPUs (AMD EPYC).", "HSE06 band edges of a bulk crystal in our DFT code (3 atoms): 11 s on 16 vCPUs (AMD EPYC).", "r²SCAN+rVV10 relaxation of a slab in our DFT code, 3 runs (60 to 165 atoms): 156 to 986 s each on 16 vCPUs (AMD EPYC, Intel Xeon).", "r²SCAN+rVV10 single point of a slab in our DFT code, 3 runs (60 to 165 atoms): 66 to 376 s each on 16 vCPUs (AMD EPYC)."]}